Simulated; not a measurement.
{"material": "R-3c LaCuO₃(11-20) on F-43m ZnS(110)", "family": "metals on semiconductors and insulators", "design": {"substrate": "ZnS", "film": "LaCuO3", "fit": 1}, "method": "One abrupt interface between two stoichiometric slabs in vacuum, at 0 K, with the film strained to the substrate. Indices are on the axes of each space group's standard setting. Each crystal was relaxed beforehand in r²SCAN+rVV10 in VASP. The learned potential PET-MAD ranked its faces and endings, and with D3 chose the arrangement, and but for magnetic metals and some other magnets set the film's thinning and inner displacements and each slab's far face, which DFT holds as they are. r²SCAN+rVV10 in our DFT code (PAW, 480 eV, dipole correction) relaxed up to 6 Å on each side of the interface, and the same atoms of each slab alone, for up to three pairs of endings. The values are those of the pair with the highest work of separation less the cost of its two cuts, which is the potential's less what the bare slabs gain in DFT. Band edges are those of the unstrained bulk crystals in HSE06, plus any spin–orbit shift from r²SCAN in VASP, lined up by the atoms' potentials in each slab's middle, and followed to the interface along any field there.", "check_against_measurements": {"summary": "The barriers were compared with published measurements on 249 pairs, whatever face was measured and with a pair's two barriers related by its measured gap, and were 0.45 eV off for electrons and 0.53 for holes (root mean square), with the largest misses on wide gaps. Their differences between two substrates under one metal beat predicting none, though for electrons only narrowly without the gaps of over 5 eV, but those between two metals on one substrate didn't: they were 0.44 eV off against 0.38, though 70% of those measured at 0.2 eV or more had the right sign. The works were compared with those of 62 pairs, mostly from liquid drops on ceramics or glass and then raised by 28% (the median by which the solid metals' calculated surface energies exceed their liquids' measured surface tensions), and were 0.76 J/m² too high on average, most of all on nitrides, SiC and diamond, and their differences were worse than predicting none (1.04 against 0.54 J/m²). The dipole is unchecked. Where two metals' barriers were calculated to differ by 0.65 eV or more, the measured difference was typically a third of that, so a ranking of metals is the calculation's, and may not hold in real contacts. The 25 electron barriers that were calculated at 0.6 eV or less, with 1.5 eV or more for holes, were 0.5 eV too low on average. About a fifth of the library was added after this comparison: most of its magnets, ordered alloys and semimetals, every crystal of over 24 atoms, and those with Pr, Nd or a noble gas. Eleven electron barriers with those metals, seven of them Cr's, were then 0.77 eV off, or 0.43 without Cr on BN, which was 2.2 eV too low. Three more were stopped unfinished.", "properties": {"electron barrier": {"bar": "missed, with an error in a change of substrate of 0.63 eV, against a bar of 0.40 and 1.31 for predicting no change", "least_change_taken_as_resolved": "0.65 eV"}, "hole barrier": {"bar": "missed, with an error in a change of substrate of 0.80 eV, against a bar of 0.40 and 1.71 for predicting no change", "least_change_taken_as_resolved": "0.8 eV"}}, "failed": {"a barrier's change between two metals on one substrate": "an error of 0.44 eV, against a bar of 0.40 and 0.38 for predicting no change", "work of separation": "an error in a change of 1.04 J/m², against a bar of 0.45 and 0.54 for predicting no change"}}, "known_limit": "Against measurements of liquid metals on crystals with a gap, this method's works of separation did worse than predicting no change. They are those of ideal, clean faces, and can be many times the measured ones, above all on diamond, SiC and nitrides. Our DFT code often warns that a k-mesh, which is shifted off Γ, lacks the crystal's symmetry. For 107 bulk crystals with that warning, the HSE06 gaps were within 0.1 eV of VASP's. Its effect on the slabs is untested.", "warnings": ["Nothing tests how far the two crystals would react in time, or whether this interface could be grown. Other faces, endings or oxygen contents can give very different values."], "caution": "Some of these results are doubtful; see the notes after them.", "substrate": {"formula": "ZnS", "space_group": "F-43m", "lattice_lengths_A": [5.37, 5.37, 5.37], "face": "(110)", "cells_in_the_ending": 1, "outer_planes_before_relaxing": "ZnS, ZnS at 1.9 Å", "on_the_relaxed_bare_face": "each element's outermost atom lies at a depth of 0.0 Å for S and 0.6 Å for Zn", "hse06_gap_eV": 3.4, "r2scan_rvv10_gap_without_spin_orbit_coupling_eV": 2.7, "spin_orbit_coupling_included": true, "bare_ionisation_energy_eV": 6.79, "bare_electron_affinity_eV": 3.39}, "film": {"formula": "LaCuO3", "space_group": "R-3c", "lattice_lengths_A": [5.47, 5.47, 13.144], "face": "(11-20)", "cells_in_the_ending": 1, "outer_planes_before_relaxing": "O₂, La₂Cu₂O at 1.4 Å, O at 1.8 Å, O₄ at 2.9 Å (the cut goes through a plane of O₄, and leaves it partly filled, with O₂)", "on_the_relaxed_bare_face": "each element's outermost atom lies at a depth of 0.0 Å for O, 1.0 Å for Cu and 1.1 Å for La", "note": "The lattice lengths are the unstrained crystal's, and the bare levels the strained film's.", "bare_work_function_eV": 6.08}, "fit": "1 cell of LaCuO₃(11-20) on 2 of ZnS(110), with [1-10-1] along [001], in 40.8 Å² and 90 atoms; the film is strained by +0.1% and −1.8% in the plane and +1.0% along its normal", "values": {"electron_barrier_eV": 2.95, "hole_barrier_eV": 0.45, "work_of_separation_J_per_m2": 1.31, "shortest_distance_across_A": 1.94, "interface_dipole_eV": -0.26}, "standard_errors": {"electron_barrier_eV": 0.2, "hole_barrier_eV": 0.2, "interface_dipole_eV": 0.2}, "definitions": {"electron_barrier_eV": "The substrate's conduction edge less the Fermi level.", "hole_barrier_eV": "The Fermi level less the substrate's valence edge.", "work_of_separation_J_per_m2": "The energy to part the interface into two relaxed slabs, with the film still strained.", "shortest_distance_across_A": "The shortest distance between an atom of the substrate and one of the film.", "interface_dipole_eV": "How far joining raises the film's levels against the substrate's, from where a common vacuum level puts them.", "standard_errors": "Rough allowances for tied endings, a field in a slab, charge in r²SCAN's bands or a semimetal's gap on the k-mesh. They aren't statistical, and leave out the method's own error."}, "search": ["the learned potential PET-MAD, with D3's dispersion, relaxed 30 placings of 2 pairs of endings, and has a work of separation of 1.43 J/m² for this one", "ZnS ends, before relaxing and in one cell of its face, in ZnS, ZnS at 1.9 Å", "LaCuO₃ ends, before relaxing and in one cell of its face, in O₂, La₂Cu₂O at 1.4 Å, O at 1.8 Å, O₄ at 2.9 Å (the cut goes through a plane of O₄, and leaves it partly filled, with O₂)"], "other_endings": ["in the same DFT with LaCuO₃ ending in O₂, La₂Cu₂O at 1.2 Å, O at 1.5 Å, O₄ at 2.6 Å (the cut goes through a plane of O₄, and leaves it partly filled, with O₂), which ranks 0.35 J/m² behind: electron barrier 1.92 eV, hole barrier 1.48 eV, dipole +0.79 eV and work of separation 0.86 J/m², with a bare work function of 6.10 eV for LaCuO₃ and O–S nearest across (its joined cell's furthest atom, of Zn, moved 1.12 Å)"], "bonding": "shortest distance across 1.94 Å (O–Zn, the film's atom first); contacts within 1.17 times their covalent radii and 0.7 Å of both atoms' shortest: O–Zn 4.9 per nm² at 1.94 Å, La–S 4.9 per nm² at 3.05–3.07 Å", "structure": {"cell_A": [[0.0, 5.37, 0.0], [-7.595, 0.0, 0.0], [0.0, 0.0, 46.08]], "symbols": "Zn S Zn S Zn S Zn S Zn S Zn S Zn S Zn S Zn S Zn S Zn S Zn S Zn S Zn S Zn S Zn S Zn S Zn S Zn S Zn S O O O La La Cu Cu O O O O O O La La Cu Cu O O O O O O La La Cu Cu O O O O O O La La Cu Cu O O O O O O La La Cu Cu O O O", "substrate_atoms": 40, "positions_from_the_learned_potential_A": [[-1.9, 3.07, 7.58], [-0.0, 4.12, 7.02], [-3.8, 5.37, 8.96], [-1.9, 1.34, 9.06], [-1.9, 2.7, 10.97], [-3.8, 4.05, 10.92], [-0.0, 5.37, 12.84], [-1.9, 1.34, 12.84], [-1.9, 2.69, 14.74], [-0.0, 4.03, 14.74], [-3.8, 0.0, 16.64], [-1.9, 1.34, 16.64], [-1.9, 2.69, 18.53], [-3.8, 4.03, 18.53], [-3.8, 0.01, 20.45], [-1.9, 1.34, 20.42], [-1.9, 2.68, 22.36], [-3.8, 4.0, 22.29], [-3.79, 0.05, 24.11], [-1.9, 1.41, 24.23], [-5.7, 3.07, 7.58], [-3.8, 4.12, 7.02], [-7.59, 5.37, 8.96], [-5.7, 1.34, 9.06], [-5.7, 2.7, 10.97], [-7.59, 4.05, 10.92], [-3.8, 5.37, 12.84], [-5.7, 1.34, 12.84], [-5.7, 2.69, 14.74], [-3.8, 4.03, 14.74], [0.0, 0.0, 16.64], [-5.7, 1.34, 16.64], [-5.7, 2.69, 18.53], [0.0, 4.03, 18.53], [-7.59, 0.01, 20.45], [-5.7, 1.35, 20.42], [-5.7, 2.68, 22.37], [-0.0, 4.01, 22.3], [-0.01, 0.05, 24.12], [-5.7, 1.38, 24.23], [-7.56, 4.89, 39.06], [-3.85, 4.89, 39.03], [-1.91, 3.03, 38.29], [-1.9, 0.41, 38.04], [-5.7, 0.43, 38.0], [-0.03, 3.28, 38.07], [-3.78, 3.27, 38.07], [-5.71, 3.12, 37.86], [-3.67, 1.8, 36.88], [-0.2, 4.53, 36.47], [-0.14, 1.88, 36.8], [-3.64, 4.46, 36.4], [-5.71, 0.5, 35.54], [-5.72, 3.2, 35.33], [-1.91, 3.16, 35.3], [-3.81, 0.54, 35.26], [-0.01, 0.52, 35.24], [-1.91, 0.6, 35.01], [-7.41, 4.47, 33.92], [-4.02, 1.97, 34.04], [-3.99, 4.65, 33.8], [-7.4, 1.75, 33.8], [-1.9, 3.19, 32.81], [-1.9, 0.51, 32.54], [-5.69, 0.51, 32.52], [-7.59, 3.2, 32.53], [-3.8, 3.2, 32.53], [-5.69, 3.2, 32.24], [-3.6, 1.83, 31.16], [-0.14, 4.66, 31.31], [-0.19, 1.98, 31.01], [-3.62, 4.52, 31.18], [-5.69, 0.59, 29.97], [-5.7, 3.16, 29.74], [-1.91, 3.2, 29.74], [-3.78, 0.51, 29.82], [-0.01, 0.53, 29.81], [-1.9, 0.49, 29.6], [-7.49, 4.46, 28.66], [-3.85, 1.8, 28.19], [-3.91, 4.5, 28.59], [-7.54, 1.75, 28.13], [-1.9, 3.17, 27.21], [-1.9, 0.41, 27.13], [-5.69, 0.38, 27.14], [-7.59, 3.19, 26.95], [-3.8, 3.2, 26.95], [-5.7, 3.15, 27.09], [-0.02, 4.79, 25.96], [-3.78, 4.78, 25.94]], "relaxed_positions_A": [[-1.9, 3.07, 7.58], [-0.0, 4.12, 7.02], [-3.8, 5.37, 8.96], [-1.9, 1.34, 9.06], [-1.9, 2.7, 10.97], [-3.8, 4.05, 10.92], [0.0, 5.37, 12.84], [-1.9, 1.34, 12.84], [-1.9, 2.69, 14.74], [0.0, 4.03, 14.74], [-3.8, 0.0, 16.64], [-1.9, 1.34, 16.64], [-1.9, 2.69, 18.53], [-3.8, 4.03, 18.53], [-3.8, 0.0, 20.43], [-1.9, 1.34, 20.43], [-1.9, 2.67, 22.35], [-3.8, 4.0, 22.3], [-3.8, 0.04, 24.1], [-1.9, 1.4, 24.25], [-5.7, 3.07, 7.58], [-3.8, 4.12, 7.02], [-7.59, 5.37, 8.96], [-5.7, 1.34, 9.06], [-5.7, 2.7, 10.97], [-7.59, 4.05, 10.92], [-3.8, 5.37, 12.84], [-5.7, 1.34, 12.84], [-5.7, 2.69, 14.74], [-3.8, 4.03, 14.74], [0.0, 0.0, 16.64], [-5.7, 1.34, 16.64], [-5.7, 2.69, 18.53], [0.0, 4.03, 18.53], [-7.59, 0.0, 20.43], [-5.7, 1.34, 20.43], [-5.7, 2.66, 22.36], [-0.0, 4.0, 22.31], [-0.0, 0.04, 24.12], [-5.7, 1.38, 24.25], [-7.55, 4.89, 39.1], [-3.84, 4.89, 39.06], [-1.9, 3.04, 38.32], [-1.9, 0.41, 38.07], [-5.7, 0.44, 38.04], [-0.03, 3.29, 38.1], [-3.78, 3.28, 38.11], [-5.7, 3.13, 37.9], [-3.67, 1.81, 36.92], [-0.2, 4.53, 36.51], [-0.13, 1.89, 36.83], [-3.64, 4.47, 36.44], [-5.71, 0.5, 35.57], [-5.71, 3.2, 35.36], [-1.91, 3.16, 35.34], [-3.81, 0.55, 35.3], [-0.0, 0.52, 35.28], [-1.9, 0.61, 35.05], [-7.4, 4.47, 33.95], [-4.02, 1.97, 34.07], [-3.98, 4.66, 33.84], [-7.39, 1.75, 33.84], [-1.89, 3.2, 32.85], [-1.89, 0.52, 32.57], [-5.69, 0.52, 32.55], [-7.59, 3.21, 32.56], [-3.79, 3.21, 32.56], [-5.69, 3.2, 32.28], [-3.59, 1.83, 31.19], [-0.13, 4.63, 31.34], [-0.2, 1.96, 31.05], [-3.64, 4.51, 31.22], [-5.69, 0.62, 29.99], [-5.69, 3.18, 29.77], [-1.91, 3.21, 29.76], [-3.78, 0.52, 29.84], [-0.01, 0.54, 29.84], [-1.9, 0.47, 29.64], [-7.49, 4.49, 28.67], [-3.83, 1.82, 28.19], [-3.91, 4.54, 28.61], [-7.57, 1.77, 28.12], [-1.9, 3.23, 27.24], [-1.9, 0.42, 27.14], [-5.7, 0.4, 27.16], [-7.59, 3.21, 26.95], [-3.8, 3.22, 26.96], [-5.7, 3.19, 27.16], [-0.01, 4.78, 25.95], [-3.79, 4.77, 25.93]], "largest_force_eV_per_A": 0.017}, "notes_on_the_results": {"warnings": ["The Fermi level has reached r²SCAN's own valence band, whose carriers hold it back, so the barriers are less sure. The edges are read just behind the relaxed atoms."]}, "run_times": ["structure search with the learned potential PET-MAD and D3 (90 atoms): 259 s on 16 vCPUs (AMD EPYC).", "r²SCAN+rVV10 potentials and edges of a bulk crystal in our DFT code (2 atoms): 4 s on 16 vCPUs (AMD EPYC).", "HSE06 band edges of a bulk crystal in our DFT code (2 atoms): 9 s on 16 vCPUs (Intel Xeon).", "r²SCAN+rVV10 relaxation of a slab in our DFT code, 5 runs (40 to 90 atoms): 23 to 198 s each on 16 vCPUs (AMD EPYC).", "r²SCAN+rVV10 single point of a slab in our DFT code, 5 runs (40 to 90 atoms): 32 to 137 s each on 16 vCPUs (AMD EPYC)."]}